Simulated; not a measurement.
{"formula": "FrBaAs", "space_group": "Pnma", "property": "orbital make-up of the electronic states", "method": {"name": "r²SCAN+rVV10, with Löwdin's projections of the states", "program": "our DFT code", "known_error": "In our tests on 61 crystals, our DFT code and VASP agreed within 0.05 eV on a centre and 1 point on a share nine times in ten, but another choice of orbitals often changes a share by 10 to 60% of itself, and typically moves a centre by 0.1 eV, or by 0.3 for an early metal's d and 0.7 for a metal's p."}, "notes": ["Our DFT code projects the states on free atoms' orbitals, made orthogonal by Löwdin's method, and our own script averages over energy, so counts and shares are approximate.", "A shell's centre is the mean energy of the middle 80% of its filled states, over all its element's atoms, and its marks are the means around their 10% and 90% points. Its count includes its share of the bonds, so a formally empty shell has one too.", "Energies are from the valence-band top, and states are counted down to −17 eV. A shell may have gaps between its marks, so its centre is a mean and needn't be a level. Weight in a distant band can pull a mark far out, and the centre too.", "The shares of the highest filled and the lowest empty state are means over any states that are degenerate with them. Those within 0.3 eV can differ, since a flatter band nearby can outweigh that state.", "The empty d shell of Ba is projected on for the shares, and not for the counts.", "The d shell of Ba is wide enough to take in part of the neighbours' states, so its weight in the filled states can be too high.", "These states are calculated without spin–orbit coupling, which would split Ba 5p.", "The remaining notes are on the crystal's structure and ground state.", "Nearly all the compounds of Fr from which the hull is built are copies of like elements' compounds, so a missing competing phase is likelier than usual.", "The gap in r²SCAN+rVV10 is typically 20 to 30% too narrow, by our tests."], "caution": "Some of these results are doubtful; see the notes after them.", "structure": {"cell": {"a": 9.473, "b": 5.574, "c": 9.356}, "sites": [["Fr", "4c", 0.0131, 0.25, 0.1652], ["Ba", "4c", 0.1538, 0.25, 0.5834], ["As", "4c", 0.3087, 0.25, 0.8969]], "relaxed_in": "r²SCAN+rVV10", "starting_structure": "a guess, made by putting other elements into another crystal's structure, with its cell estimated from like compounds, by learned potentials and a fit to DFT's volumes"}, "values": {"filled_shells": {"Ba 5p": {"electrons_per_atom": 6.0, "centre_eV": -13.22, "lower_mark_eV": -13.4, "upper_mark_eV": -12.8}, "As 4s": {"electrons_per_atom": 1.8, "centre_eV": -8.58, "lower_mark_eV": -9.6, "upper_mark_eV": -8.0}, "As 4p": {"electrons_per_atom": 4.9, "centre_eV": -0.59, "lower_mark_eV": -1.2, "upper_mark_eV": -0.2}}, "shares_within_0.3_eV_of_the_valence_band_top_percent": {"As 4p": 78, "Ba 5d": 13, "the rest": 9}, "shares_within_0.3_eV_of_the_conduction_band_bottom_percent": {"As 4s": 17, "Ba 5d": 14, "As 4p": 4, "the rest": 65}, "shares_of_the_highest_filled_state_percent": {"As 4p": 85, "Ba 5d": 10, "the rest": 5}, "shares_of_the_lowest_empty_state_percent": {"As 4s": 22, "Ba 5d": 4, "the rest": 73}}, "ground_state": {"method": "r²SCAN+rVV10", "program": "our DFT code", "energy_above_hull_meV_per_atom": 0, "magnetic_order": "none"}, "notes_on_the_results": {"notes": ["The highest energy at which Ba 5p holds most of the states is −13.04 eV, and the next band begins 3.70 eV above that.", "The rest of the states lies in shells that aren't named, such as most elements' outer s, or in no orbital, as between the atoms. At the conduction-band bottom it is so large that the named shells are a poor description. Most metals' empty p shells aren't projected on, so their neighbours' counts and shares take in part of that weight."]}, "run_times": {"this_property": ["Our DFT code, r²SCAN+rVV10 single point with density of states, 2 runs (12 atoms, 45 k-points, 360-point k-mesh for the density of states): 54 to 70 s each on 16 vCPUs (Intel Xeon).", "Of these, the runs added for the analysis of the shells (methods run: r²SCAN+rVV10) used 14 vCPU-minutes.", "Of these, the runs added for the analysis of the band edges (methods run: r²SCAN+rVV10) used 19 vCPU-minutes.", "A calculation may also rest on runs that weren't added for it."]}}